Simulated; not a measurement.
{"title": "Ordered monolayers of R–COOH (R = 1H,1H,2H,2H-perfluorodecyl) on bare ZrN(100)", "method": "Plane-wave PAW DFT in VASP 6.6.1, at 0 K with no vibrations. rev-vdW-DF2 relaxed the structures, and r²SCAN+rVV10, optB88-vdW and BEEF-vdW are single points on those. The three vdW-DFs use VASP's recommended PAW datasets at 500 eV, and r²SCAN+rVV10 harder ones at 600 eV. The single points have real-space projectors, a dipole correction and on a metal a finer mesh of k-points than the relaxations. Smearing is Gaussian, of 0.15 eV on a metal and otherwise 0.03, and energies are extrapolated to none. At each density, rigid molecules with extended chains were packed from random starts, the learned potential PET-MAD-S with D3 relaxed and varied the best of those, and DFT relaxed the lowest few. The free molecule is the lowest of up to four conformers, with its chain extended.", "known_errors": "This kind of calculation missed our marks against measured monolayers, each of which was compared at its measured density, or else at the one with the lowest energy per molecule. For 33 layers the change of work function was off by 0.5 to 0.6 eV (69 to 87%, by the functional), mostly too negative, which is about as poor as guessing one value. Only 8 of those were measured from a clean face, and there rev-vdW-DF2 was off by 0.4 eV (56%). The tilts of 22 were off by 23° (109%), mostly too large. The thicknesses of 13 were off by 18%, and the densities of 18 by 19%, both mostly too small. The energies are unchecked. A second, harder search of 55 random layers found a packing over 0.1 eV lower for 3 of them, by up to 0.3 eV (16%). It moved their changes of work function, which depend strongly on the packing, by about 0.14 eV (12%) on average, and by up to 1.6 eV. Finer k-points moved 16 layers' energies by at most 0.02 eV (0.3% on average). The layer is a perfect crystal with at most three molecules in its cell, on a flat face. So small a cell can space the heads unevenly, which overstates a layer's crowding. A real layer has disordered chains, domains and pinholes, and may rebuild the face, as thiolates do on Cu, Ag and Au by binding adatoms. The search started from the stated form of the head, with acidic protons free to move, so another form may be lower. No barrier to forming the layer, or to its falling apart, was calculated. The energies leave out the entropy that a gas loses on binding, and any solvent, so they don't by themselves say which density forms. ", "face": {"name": "bare ZrN(100)", "made": "The slab was cut from the bulk crystal, with 4 atomic layers. The lowest 2 are held at the bulk's places. It keeps the lattice constants of r²SCAN+rVV10, and was relaxed again in each layer's own cell.", "known_error": "This slab is thin: with four more planes, one layer's change of work function went from 0.13 to 0.28 eV, and the energy moved by at most 0.05 eV (4%)."}, "molecule": {"formula": "C₁₁H₅F₁₇O₂", "smiles": "OC(=O)CCC(F)(F)C(F)(F)C(F)(F)C(F)(F)C(F)(F)C(F)(F)C(F)(F)C(F)(F)F", "R": "1H,1H,2H,2H-perfluorodecyl"}, "equation": "R–COOH → RCOO* + ½ H₂", "notation": "* marks what is on the face, and a negative energy is downhill from the clean face and the gas. A tilt is from the face's normal, and the thickness runs from the clean face's highest atom to each molecule's highest, both other than H, and is averaged over the cell's molecules. The change of work function is that of the vacuum level over the face, against that under the slab.", "layers": [{"molecules_per_nm²": 3.82, "area_per_molecule_Å²": 26.2, "molecules_in_the_cell": 2, "k_points": "6×6", "energy_of_the_equation_per_molecule_eV": {"rev-vdW-DF2": -3.51, "r²SCAN+rVV10": -3.94, "optB88-vdW": -4.21, "BEEF-vdW": -3.57}, "energy_per_area_in_rev-vdW-DF2_eV_per_nm²": -13.4, "change_of_work_function_eV": {"rev-vdW-DF2": 2.12, "r²SCAN+rVV10": 2.24, "optB88-vdW": 2.18, "BEEF-vdW": 2.24}, "work_function_of_the_clean_slab_eV": {"rev-vdW-DF2": 2.73, "r²SCAN+rVV10": 2.29, "optB88-vdW": 2.7, "BEEF-vdW": 2.7}, "tilt_of_each_tail_degrees": [14, 14], "thickness_Å": 15.8, "gauche_bonds_within_the_cell's_tails": 2, "each_molecule's_bonds_to_the_face_Å": ["O–Zr 2.21, O–Zr 2.23", "O–Zr 2.17, O–Zr 2.27"], "packings_relaxed_with_the_potential": 80, "DFT's_other_packings_above_it_eV_per_molecule": [0.01, 0.03]}, {"molecules_per_nm²": 3.18, "area_per_molecule_Å²": 31.4, "molecules_in_the_cell": 2, "k_points": "5×6", "energy_of_the_equation_per_molecule_eV": {"rev-vdW-DF2": -3.5, "r²SCAN+rVV10": -3.92, "optB88-vdW": -4.19, "BEEF-vdW": -3.59}, "energy_per_area_in_rev-vdW-DF2_eV_per_nm²": -11.1, "change_of_work_function_eV": {"rev-vdW-DF2": 1.14, "r²SCAN+rVV10": 1.23, "optB88-vdW": 1.19, "BEEF-vdW": 1.24}, "work_function_of_the_clean_slab_eV": {"rev-vdW-DF2": 2.73, "r²SCAN+rVV10": 2.28, "optB88-vdW": 2.7, "BEEF-vdW": 2.7}, "tilt_of_each_tail_degrees": [40, 39], "thickness_Å": 13.9, "gauche_bonds_within_the_cell's_tails": 1, "each_molecule's_bonds_to_the_face_Å": ["O–Zr 2.15, O–Zr 2.28", "O–Zr 2.22, O–Zr 2.24"], "packings_relaxed_with_the_potential": 78, "DFT's_other_packings_above_it_eV_per_molecule": [0.01, 0.02]}, {"molecules_per_nm²": 2.73, "area_per_molecule_Å²": 36.7, "molecules_in_the_cell": 2, "k_points": "4×6", "energy_of_the_equation_per_molecule_eV": {"rev-vdW-DF2": -3.57, "r²SCAN+rVV10": -3.98, "optB88-vdW": -4.18, "BEEF-vdW": -3.55}, "energy_per_area_in_rev-vdW-DF2_eV_per_nm²": -9.7, "change_of_work_function_eV": {"rev-vdW-DF2": 0.7, "r²SCAN+rVV10": 0.78, "optB88-vdW": 0.74, "BEEF-vdW": 0.79}, "work_function_of_the_clean_slab_eV": {"rev-vdW-DF2": 2.73, "r²SCAN+rVV10": 2.29, "optB88-vdW": 2.71, "BEEF-vdW": 2.71}, "tilt_of_each_tail_degrees": [41, 48], "thickness_Å": 12.8, "gauche_bonds_within_the_cell's_tails": 1, "each_molecule's_bonds_to_the_face_Å": ["O–Zr 2.21, O–Zr 2.26", "O–Zr 2.23, O–Zr 2.26, F–Zr 2.64"], "packings_relaxed_with_the_potential": 80, "DFT's_other_packings_above_it_eV_per_molecule": [0.03, 0.03]}], "between_the_densities": {"molecules_per_nm²_with_the_lowest_energy_per_molecule": {"rev-vdW-DF2": 2.73, "r²SCAN+rVV10": 2.73, "optB88-vdW": 3.82, "BEEF-vdW": 3.18}, "one_density_is_within_0.05_eV_of_the_lowest_in_every_method": true, "energy_of_each_added_molecule_eV": {"from 2.73 to 3.18 per nm²": {"rev-vdW-DF2": -3.1, "r²SCAN+rVV10": -3.6, "optB88-vdW": -4.2, "BEEF-vdW": -3.8}, "from 3.18 to 3.82 per nm²": {"rev-vdW-DF2": -3.6, "r²SCAN+rVV10": -4.0, "optB88-vdW": -4.3, "BEEF-vdW": -3.5}}, "note": "An added molecule's energy is a small difference between two layers, which magnifies their errors several times."}, "structure_of_one_layer": {"molecules_per_nm²": 3.18, "cell_Å": [[-1.795, 8.977, 0.0], [-6.284, -3.591, 0.0], [0.0, 0.0, 42.0]], "atoms_Å": ["Zr -0.45 2.24 1.00 held", "N -4.49 -0.90 1.00 held", "Zr -4.49 -0.90 3.29 held", "N -2.24 -0.45 3.29 held", "Zr -2.25 -0.43 5.57", "N -0.00 0.00 5.62", "Zr -0.00 -0.01 7.86", "N -3.13 4.07 7.82", "Zr -4.94 1.35 1.00 held", "N -2.69 1.80 1.00 held", "Zr -2.69 1.80 3.29 held", "N -0.45 2.24 3.29 held", "Zr -0.45 2.23 5.55", "N -4.49 -0.90 5.66", "Zr -4.50 -0.91 7.93", "N -1.34 6.73 7.90", "Zr -1.35 6.73 1.00 held", "N -5.39 3.59 1.00 held", "Zr -5.39 3.59 3.29 held", "N -3.14 4.04 3.29 held", "Zr -3.16 4.02 5.55", "N -0.90 4.49 5.63", "Zr -0.91 4.50 7.76", "N -2.26 -0.45 7.89", "Zr -5.83 5.83 1.00 held", "N -3.59 6.28 1.00 held", "Zr -3.59 6.28 3.29 held", "N -1.35 6.73 3.29 held", "Zr -1.33 6.75 5.56", "N -5.38 3.59 5.64", "Zr -5.38 3.59 7.90", "N -0.47 2.27 7.81", "Zr -2.24 -0.45 1.00 held", "N 0.00 0.00 1.00 held", "Zr 0.00 0.00 3.29 held", "N -5.83 5.83 3.29 held", "Zr -5.84 5.83 5.55", "N -3.59 6.28 5.62", "Zr -3.58 6.30 7.77", "N -4.95 1.32 7.83", "Zr -3.14 4.04 1.00 held", "N -0.90 4.49 1.00 held", "Zr -0.90 4.49 3.29 held", "N -4.94 1.35 3.29 held", "Zr -4.92 1.34 5.56", "N -2.69 1.80 5.64", "Zr -2.70 1.80 7.90", "N -5.80 5.83 7.82", "O -7.80 5.75 9.97", "C -7.23 6.66 10.65", "O -6.61 7.66 10.15", "C -7.33 6.51 12.15", "C -7.53 5.07 12.66", "C -8.90 4.44 12.47", "F -9.08 3.89 11.21", "F -9.92 5.37 12.64", "C -9.22 3.22 13.40", "F -10.39 2.67 12.95", "F -8.22 2.30 13.19", "C -9.35 3.44 14.95", "F -8.09 3.56 15.48", "F -10.03 4.59 15.20", "C -10.10 2.24 15.65", "F -11.40 2.25 15.24", "F -9.50 1.08 15.23", "C -10.12 2.25 17.22", "F -8.84 2.26 17.69", "F -10.75 3.39 17.63", "C -10.86 1.00 17.85", "F -12.14 0.96 17.37", "F -10.20 -0.13 17.45", "C -10.93 0.98 19.41", "F -9.67 0.99 19.93", "F -11.60 2.09 19.84", "C -11.66 -0.27 20.01", "F -12.94 -0.34 19.59", "F -11.66 -0.15 21.36", "F -11.03 -1.42 19.68", "H -8.17 7.15 12.49", "H -6.42 6.92 12.60", "H -7.31 5.07 13.74", "H -6.80 4.39 12.18", "O -4.96 3.36 10.09", "C -3.97 2.78 10.66", "O -3.04 2.15 10.07", "C -3.94 2.81 12.18", "C -4.72 1.60 12.71", "C -4.79 1.62 14.22", "F -5.51 2.73 14.64", "F -3.53 1.73 14.78", "C -5.45 0.34 14.81", "F -6.65 0.15 14.19", "F -4.62 -0.71 14.48", "C -5.67 0.29 16.36", "F -4.46 0.37 16.97", "F -6.43 1.37 16.73", "C -6.41 -1.01 16.86", "F -7.68 -1.01 16.35", "F -5.75 -2.11 16.37", "C -6.50 -1.15 18.42", "F -5.24 -1.20 18.93", "F -7.13 -0.03 18.91", "C -7.28 -2.42 18.92", "F -8.55 -2.38 18.42", "F -6.66 -3.53 18.43", "C -7.38 -2.55 20.48", "F -6.13 -2.61 21.01", "F -8.04 -1.47 20.98", "C -8.15 -3.83 20.98", "F -9.42 -3.85 20.53", "F -8.17 -3.80 22.33", "F -7.52 -4.96 20.58", "H -4.39 3.74 12.54", "H -2.89 2.76 12.52", "H -4.24 0.66 12.38", "H -5.75 1.60 12.32"]}, "run_times": ["rev-vdW-DF2 relaxation of a molecule in VASP, with the learned potential PET-MAD-S choosing the steps, 2 runs (35 atoms): 858 to 1,319 s each on 32 vCPUs (AMD EPYC).", "single points of a molecule in VASP, in rev-vdW-DF2, optB88-vdW, BEEF-vdW (35 atoms): 770 s on 32 vCPUs (Intel Xeon).", "single points of a molecule in VASP, in r²SCAN+rVV10 (35 atoms): 726 s on 32 vCPUs (AMD EPYC).", "rev-vdW-DF2 relaxation of a molecule in VASP, with the learned potential PET-MAD-S choosing the steps (2 atoms): 160 s on 8 vCPUs (AMD EPYC).", "single points of a molecule in VASP, in rev-vdW-DF2, optB88-vdW, BEEF-vdW (2 atoms): 206 s on 8 vCPUs (AMD EPYC).", "single points of a molecule in VASP, in r²SCAN+rVV10 (2 atoms): 183 s on 8 vCPUs (AMD EPYC).", "search over packings with the learned potential PET-MAD-S and D3, 3 runs (108 to 124 atoms): 343 to 583 s each on 32 vCPUs (Intel Xeon).", "rev-vdW-DF2 relaxation in VASP, with the learned potential PET-MAD-S choosing the steps, 11 runs (56 to 124 atoms): 839 to 12,635 s each on 32 vCPUs (AMD EPYC, Intel Xeon).", "rev-vdW-DF2 relaxation in VASP, with the learned potential PET-MAD-S choosing the steps, 6 runs (40 to 48 atoms): 1,027 to 3,618 s each on 16 vCPUs (AMD EPYC, Intel Xeon).", "single points in VASP, in rev-vdW-DF2, optB88-vdW, BEEF-vdW, 6 runs (56 to 124 atoms): 2,893 to 6,209 s each on 32 vCPUs (AMD EPYC, Intel Xeon).", "single points in VASP, in r²SCAN+rVV10, 6 runs (40 to 124 atoms): 3,778 to 11,921 s each on 32 vCPUs (AMD EPYC).", "single points in VASP, in rev-vdW-DF2, with spin, 3 runs (108 to 124 atoms): 1,588 to 3,092 s each on 32 vCPUs (AMD EPYC).", "single points in VASP, in rev-vdW-DF2, optB88-vdW, BEEF-vdW, 4 runs (40 to 48 atoms): 3,161 to 4,111 s each on 16 vCPUs (AMD EPYC, Intel Xeon)."]}